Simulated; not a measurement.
{"material": "amorphous Ge₃₂Se₆₈", "family": "chalcogenide glasses", "design": {"Ge": 32, "As": 0, "Sb": 0, "Si": 0, "Ga": 0, "chalcogens": {"Se": 100}}, "nominal_atomic_percent": {"Ge": 32, "Se": 68.0}, "method": "One small cell of this glass, which a learned potential quenched from the melt. r²SCAN-D3 in the DFT code relaxed the atoms without spin, in a cell whose volume the potential had set, and HSE06 was run on the result. A gap lies between a cell's highest filled and lowest empty levels at Γ. The gap without tail states leaves about four orbitals per hundred atoms out of each band. The formation energy is from the elements' crystals, with no correction. The quench is many orders of magnitude faster than any real melt's, and the glass has no hydrogen or pores, so a deposited film may be denser or lighter. This composition may crystallise or unmix when it is really melted. In tests r²SCAN-D3 lowered the potential's resting cells by 20 to 75 meV/atom, so the potential's structures are approximate.", "check_against_measurements": "None of these values has been checked against measurements.", "atoms_in_the_cell": {"Ge": 26, "Se": 55}, "shows_crystalline_order": false, "formation_energy_ev_per_atom": -0.187, "r2scan_gap_ev": 1.122, "r2scan_gap_without_tail_states_ev": 1.791, "hse06_gap_ev": 1.655, "hse06_gap_without_tail_states_ev": 2.379, "relaxation": {"converged": true, "steps": 23, "energy_change_ev": -1.96, "largest_force_left_ev_per_angstrom": 0.049}, "structure_from_the_learned_potential": {"cubic_cell_side_angstrom": 13.86, "positions_angstrom": {"Ge": [[11.623, 13.371, 6.316], [7.41, 8.477, 4.21], [11.995, 4.854, 7.5], [9.859, 5.765, 5.464], [7.937, 13.09, 1.623], [4.474, 0.945, 9.869], [2.731, 2.871, 11.383], [4.566, 10.096, 8.504], [13.497, 4.581, 10.232], [8.911, 11.563, 4.531], [1.323, 10.128, 0.519], [6.922, 9.541, 0.777], [12.409, 0.703, 3.505], [12.056, 11.347, 9.127], [1.216, 7.028, 0.789], [10.744, 0.473, 0.26], [6.732, 4.829, 4.196], [9.324, 7.876, 11.956], [11.66, 6.084, 13.069], [6.879, 9.218, 10.395], [2.159, 13.765, 4.329], [4.839, 6.398, 1.504], [2.209, 10.491, 6.457], [2.682, 13.209, 12.6], [4.037, 1.516, 6.297], [13.008, 12.235, 12.526]], "Se": [[1.642, 8.71, 2.4], [8.113, 13.776, 3.872], [4.16, 3.894, 6.395], [9.424, 12.578, 7.033], [3.909, 8.814, 6.619], [9.288, 6.084, 13.497], [12.999, 11.013, 0.702], [11.82, 1.742, 5.569], [12.051, 3.968, 12.013], [4.527, 8.853, 10.54], [13.078, 13.255, 8.194], [2.754, 5.253, 1.138], [9.987, 12.167, 0.867], [11.682, 8.149, 11.855], [5.078, 2.96, 10.976], [6.663, 10.563, 4.976], [6.065, 11.646, 1.41], [10.905, 1.93, 2.102], [5.601, 0.535, 7.824], [8.602, 8.62, 2.161], [5.751, 3.319, 2.658], [13.324, 3.084, 8.372], [11.074, 11.68, 11.255], [12.798, 0.673, 12.996], [9.668, 4.404, 7.405], [2.879, 11.916, 0.745], [4.402, 0.698, 4.093], [10.297, 10.482, 7.79], [6.527, 4.063, 6.429], [1.734, 0.848, 6.45], [6.829, 10.807, 8.628], [2.151, 1.454, 9.569], [12.638, 6.473, 9.087], [2.301, 1.623, 13.374], [5.016, 8.29, 0.094], [8.994, 4.863, 3.476], [13.775, 9.687, 9.153], [6.387, 4.719, 0.842], [0.059, 9.479, 6.815], [1.463, 8.416, 12.717], [8.097, 9.976, 12.449], [0.771, 0.937, 2.662], [7.31, 1.157, 0.326], [1.779, 5.043, 11.18], [4.744, 12.971, 11.372], [12.884, 6.138, 1.26], [8.279, 7.374, 9.892], [1.112, 12.025, 11.24], [12.243, 5.746, 5.326], [12.132, 12.279, 4.252], [5.423, 6.931, 3.925], [2.946, 11.827, 8.281], [8.846, 7.847, 6.014], [9.062, 1.311, 12.645], [2.221, 11.384, 4.223]]}}, "structure_relaxed_by_dft": {"cubic_cell_side_angstrom": 13.86, "positions_angstrom": {"Ge": [[11.613, 13.75, 6.238], [7.98, 8.647, 4.296], [12.734, 5.358, 7.67], [10.598, 6.203, 5.528], [7.802, 13.4, 1.542], [4.465, 0.425, 9.702], [2.959, 2.341, 11.422], [4.096, 9.717, 8.453], [0.107, 4.498, 10.311], [8.962, 11.908, 4.402], [0.94, 9.896, 0.481], [6.676, 9.566, 0.751], [12.513, 1.01, 3.494], [11.743, 11.479, 8.967], [0.908, 6.821, 0.886], [10.718, 0.731, 0.178], [7.289, 4.815, 4.814], [9.092, 7.562, 11.893], [11.508, 5.955, 12.926], [6.43, 8.849, 10.367], [2.164, 13.848, 4.28], [4.306, 6.948, 2.379], [1.92, 10.525, 6.3], [2.586, 12.708, 12.44], [4.189, 1.325, 6.237], [12.775, 12.141, 12.477]], "Se": [[1.038, 8.626, 2.465], [7.928, 0.189, 3.789], [4.6, 3.602, 6.816], [9.291, 13.15, 6.797], [3.35, 8.616, 6.481], [9.161, 5.717, 13.357], [12.692, 10.923, 0.644], [11.945, 2.112, 5.558], [11.908, 4.122, 11.456], [4.114, 8.412, 10.481], [12.82, 13.434, 8.238], [2.702, 5.403, 1.169], [9.868, 12.474, 0.861], [11.398, 8.082, 11.83], [5.273, 2.331, 10.875], [6.895, 10.62, 4.924], [6.037, 11.842, 1.048], [11.053, 2.168, 2.023], [5.557, 13.813, 7.655], [8.542, 8.731, 1.954], [5.938, 3.793, 3.187], [13.612, 3.232, 8.325], [10.882, 11.506, 11.157], [12.715, 0.611, 12.81], [10.369, 5.555, 7.815], [2.761, 11.417, 0.551], [4.447, 0.599, 3.981], [9.825, 11.025, 7.65], [6.938, 3.614, 6.883], [1.852, 0.887, 6.439], [6.412, 10.343, 8.543], [2.184, 1.119, 9.552], [0.133, 6.613, 9.27], [2.5, 1.036, 13.355], [4.859, 8.244, 0.22], [9.522, 4.73, 4.03], [12.977, 9.501, 8.477], [6.148, 5.498, 1.593], [13.449, 10.006, 6.248], [1.005, 8.152, 12.739], [7.813, 9.664, 12.307], [0.849, 1.15, 2.647], [7.398, 1.659, 0.5], [2.075, 4.515, 11.639], [4.534, 12.325, 11.096], [12.606, 5.804, 1.149], [7.888, 7.054, 9.909], [0.811, 11.751, 11.14], [12.969, 5.921, 5.381], [12.257, 12.627, 4.255], [6.567, 7.037, 5.288], [2.606, 11.564, 8.309], [10.268, 8.483, 5.005], [9.004, 1.607, 12.658], [2.188, 11.456, 4.114]]}}, "run_times": ["a learned potential's quench at 0.5 K/ps in LAMMPS, 4 melts to a run, 4 runs (400 atoms): 5,728 to 5,819 s each on 4 vCPUs (AMD EPYC).", "a learned potential's quench of 6 small cells in LAMMPS (81 atoms): 313 s on 4 vCPUs (AMD EPYC).", "r²SCAN-D3 relaxation, 6 runs (79 to 81 atoms): 140 to 628 s each on 16 vCPUs (AMD EPYC).", "r²SCAN-D3 single point, 6 runs (79 to 81 atoms): 11 to 25 s each on 16 vCPUs (AMD EPYC, Intel Xeon).", "HSE06 single point, 6 runs (79 to 81 atoms): 33 to 54 s each on 16 vCPUs (AMD EPYC, Intel Xeon)."]}